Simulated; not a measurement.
{"material": "R-3c Ga₂O₃(0001) on R-3c CaCO₃(0001)", "family": "junctions of semiconductors and insulators", "design": {"substrate": "CaCO3", "film": "Ga2O3 R-3c", "fit": 1}, "method": "One abrupt interface between two stoichiometric slabs in vacuum, at 0 K, with the film strained to the substrate. Indices are on the axes of each space group's standard setting. Each crystal was relaxed beforehand in r²SCAN+rVV10 in VASP. The learned potential PET-MAD ranked its faces and endings, and with D3 chose the arrangement, and but for magnetic metals and some other magnets set the film's thinning and inner displacements and each slab's far face, which DFT holds as they are. r²SCAN+rVV10 in our DFT code (PAW, 480 eV, dipole correction) relaxed up to 6 Å on each side of the interface, and the same atoms of each slab alone, for up to three pairs of endings. The values are those of the pair with the highest work of separation less the cost of its two cuts, which is the potential's less what the bare slabs gain in DFT. Band edges are those of the unstrained bulk crystals in HSE06, plus any spin–orbit shift from r²SCAN in VASP, lined up by the atoms' potentials in each slab's middle, and followed to the interface along any field there.", "check_against_measurements": {"summary": "The valence offsets were compared with published measurements on 103 pairs, whatever face was measured, and the conduction offsets on 40, many of them derived from measured gaps. They were 0.91 and 0.93 eV off (root mean square). Half of the valence offsets were within 0.38 eV, but 19 missed by over 1 eV, and the worst by 3.9 eV. Sorted afterwards, those with a face that is said to be made neutral by a partly filled plane, or with a warning of a field, did no better than predicting no change, and those with a gap of over 6 eV were about 1.2 eV off. The work and the dipole are unchecked. About a fifth of the library was added after this comparison: most of its magnets, ordered alloys and semimetals, every crystal of over 24 atoms, and those with Pr, Nd or a noble gas.", "properties": {"valence offset": {"bar": "missed, with a mean error in a change of 0.92 eV, against a bar of 0.35 and 1.76 for predicting no change", "least_change_taken_as_resolved": "0.95 eV"}, "conduction offset": {"bar": "missed, with a mean error in a change of 0.70 eV, against a bar of 0.35 and 1.42 for predicting no change", "least_change_taken_as_resolved": "0.95 eV"}}}, "known_limit": "Our DFT code often warns that a k-mesh, which is shifted off Γ, lacks the crystal's symmetry. For 107 bulk crystals with that warning, the HSE06 gaps were within 0.1 eV of VASP's. Its effect on the slabs is untested.", "warnings": ["Nothing tests how far the two crystals would react in time, or whether this interface could be grown. Other faces, endings or oxygen contents can give very different values."], "caution": "Some of these results are doubtful; see the notes after them.", "substrate": {"formula": "CaCO3", "space_group": "R-3c", "lattice_lengths_A": [5.006, 5.006, 16.782], "face": "(0001)", "cells_in_the_ending": 2, "outer_planes_before_relaxing": "Ca, C₂O₆ at 1.4 Å, Ca₂ at 2.8 Å", "on_the_relaxed_bare_face": "each element's outermost atom lies at a depth of 0.0 Å for O, 0.5 Å for Ca and 1.0 Å for C", "hse06_gap_eV": 7.13, "r2scan_rvv10_gap_without_spin_orbit_coupling_eV": 5.76, "spin_orbit_coupling_included": false, "bare_ionisation_energy_eV": 6.76, "bare_electron_affinity_eV": -0.38}, "film": {"formula": "Ga2O3", "space_group": "R-3c", "lattice_lengths_A": [4.985, 4.985, 13.421], "face": "(0001)", "cells_in_the_ending": 1, "outer_planes_before_relaxing": "Ga, O₃ at 0.8 Å, Ga at 1.6 Å, Ga at 2.2 Å", "on_the_relaxed_bare_face": "each element's outermost atom lies at a depth of 0.0 Å for Ga and 0.1 Å for O", "note": "The lattice lengths are the unstrained crystal's, and the bare levels the strained film's.", "hse06_gap_eV": 4.63, "r2scan_rvv10_gap_without_spin_orbit_coupling_eV": 3.53, "spin_orbit_coupling_included": true, "bare_ionisation_energy_eV": 7.99, "bare_electron_affinity_eV": 3.36}, "fit": "2 cells of Ga₂O₃(0001) on 2 of CaCO₃(0001), with [1-210] along [11-20], in 43.4 Å² and 150 atoms; the film is strained by +0.4% and +0.4% in the plane and −0.2% along its normal", "values": {"valence_offset_eV": -0.14, "conduction_offset_eV": -2.63, "work_of_separation_J_per_m2": 1.32, "shortest_distance_across_A": 1.97, "interface_dipole_eV": 1.1, "alignment": "between types I and II, as the two valence edges are nearly level"}, "standard_errors": {}, "definitions": {"valence_offset_eV": "The film's valence edge less the substrate's.", "conduction_offset_eV": "The film's conduction edge less the substrate's.", "work_of_separation_J_per_m2": "The energy to part the interface into two relaxed slabs, with the film still strained.", "shortest_distance_across_A": "The shortest distance between an atom of the substrate and one of the film.", "interface_dipole_eV": "How far joining raises the film's levels against the substrate's, from where a common vacuum level puts them."}, "search": ["the learned potential PET-MAD, with D3's dispersion, relaxed 64 placings of 2 pairs of endings, and has a work of separation of 1.30 J/m² for this one", "CaCO₃(0001) is made neutral by a partly filled outer plane, and ends, before relaxing and in 2 cells of its face, in Ca, C₂O₆ at 1.4 Å, Ca₂ at 2.8 Å", "Ga₂O₃ ends, before relaxing and in one cell of its face, in Ga, O₃ at 0.8 Å, Ga at 1.6 Å, Ga at 2.2 Å"], "other_endings": ["in the same DFT with CaCO₃ ending in CO₃, Ca₂ at 1.4 Å, C₂O₆ at 2.8 Å, which ranks 0.46 J/m² behind: valence offset −0.76 eV, conduction offset −3.26 eV, dipole −0.24 eV and work of separation 0.76 J/m², with a bare ionisation energy of 7.47 eV for CaCO₃ and Ga–O nearest across (its joined cell's furthest atom, of O, moved 1.04 Å)"], "bonding": "shortest distance across 1.97 Å (Ga–O, the film's atom first); contacts within 1.17 times their covalent radii and 0.7 Å of both atoms' shortest: Ga–O 4.6 per nm² at 1.97–2.04 Å, O–Ca 6.9 per nm² at 2.25–2.59 Å", "structure": {"cell_A": [[-2.503, 4.336, 0.0], [-7.51, -4.336, 0.0], [0.0, 0.0, 50.4]], "symbols": "Ca C O O O C O O O Ca Ca C O O O C O O O Ca Ca C O O O C O O O Ca Ca C O O O C O O O Ca Ca C O O O C O O O Ca Ca C O O O C O O O Ca Ca C O O O C O O O Ca Ga O O O Ga Ga O O O Ga Ga O O O Ga Ga O O O Ga Ga O O O Ga Ga O O O Ga Ga O O O Ga Ga O O O Ga Ga O O O Ga Ga O O O Ga Ga O O O Ga Ga O O O Ga Ga O O O Ga Ga O O O Ga Ga O O O Ga Ga O O O Ga", "substrate_atoms": 70, "positions_from_the_learned_potential_A": [[-2.51, -1.34, 7.13], [-7.14, 1.37, 7.62], [-3.46, 0.59, 7.76], [-5.98, 0.97, 7.17], [-2.8, 2.7, 7.71], [-2.48, 1.45, 7.73], [-7.89, 0.55, 8.23], [-1.29, 1.03, 7.65], [-4.88, -1.71, 7.49], [-5.26, -0.14, 9.09], [-9.86, 0.07, 9.16], [-7.52, -1.47, 10.68], [-1.87, -0.38, 10.5], [-8.8, -1.45, 10.6], [-4.36, 1.72, 10.45], [-5.0, 2.84, 10.44], [-6.85, -0.39, 10.77], [-3.79, -1.52, 10.37], [-6.9, -2.6, 10.67], [-2.5, 1.45, 11.96], [-7.51, 1.45, 11.96], [-5.01, -0.0, 13.35], [-3.15, 3.22, 13.35], [-3.72, -0.0, 13.35], [-8.16, -3.22, 13.35], [-10.01, -0.0, 13.35], [-5.65, -1.12, 13.35], [-8.72, -0.0, 13.35], [-5.65, 1.12, 13.35], [-5.01, 2.89, 14.75], [-7.51, -1.45, 14.75], [-7.51, 1.45, 16.15], [-1.86, 2.56, 16.15], [-6.3, -2.89, 16.15], [-1.86, 0.33, 16.15], [-2.5, 1.45, 16.15], [-4.36, -1.77, 16.15], [-3.79, 1.45, 16.15], [-6.86, 0.33, 16.15], [-10.01, -0.0, 17.55], [-5.01, -0.0, 17.55], [-5.01, 2.89, 18.95], [-8.16, -2.56, 18.95], [-3.72, 2.89, 18.95], [-8.16, -0.33, 18.95], [-7.51, -1.45, 18.95], [-5.65, 1.77, 18.95], [-6.22, -1.45, 18.95], [-3.15, -0.33, 18.95], [-2.55, 1.44, 20.34], [-7.47, 1.46, 20.41], [-4.97, 0.02, 21.89], [-6.88, -3.22, 21.73], [-6.26, -0.02, 21.9], [-9.26, -1.09, 21.59], [-9.97, -0.02, 21.59], [-4.35, 1.15, 21.94], [-1.22, -0.1, 21.46], [-4.28, -1.07, 21.83], [-7.68, -1.55, 23.16], [-2.28, -1.2, 23.23], [-2.47, 1.4, 24.49], [-7.7, 0.24, 25.09], [-1.4, 0.97, 23.97], [-5.7, -2.07, 24.27], [-7.32, 1.4, 24.58], [-3.18, 0.48, 25.18], [-6.08, 1.63, 24.51], [-2.88, 2.57, 24.38], [-5.34, -0.35, 25.74], [-7.98, 0.64, 43.27], [-7.15, -0.92, 43.14], [-7.25, -3.63, 43.14], [-4.54, -2.19, 43.14], [-5.48, -0.8, 42.26], [-7.98, -2.25, 41.9], [-6.25, -2.14, 40.91], [-6.25, 0.54, 40.91], [-3.93, -0.81, 40.91], [-7.98, 0.64, 40.06], [-5.47, -0.8, 39.49], [-4.72, -2.38, 38.67], [-7.22, -0.67, 38.66], [-7.0, -3.69, 38.67], [-7.98, -2.25, 37.85], [-7.98, 0.64, 37.25], [-6.23, 0.77, 36.43], [-8.74, -0.93, 36.44], [-6.46, -2.25, 36.43], [-5.48, -0.8, 35.62], [-7.98, -2.25, 35.02], [-4.72, 0.51, 34.2], [-4.71, -2.12, 34.2], [-7.0, -0.8, 34.2], [-7.98, 0.64, 33.38], [-5.48, -0.8, 32.79], [-8.73, -0.67, 31.97], [-6.25, -2.38, 31.97], [-6.46, 0.65, 31.97], [-7.99, -2.25, 31.15], [-7.99, 0.64, 30.57], [-7.19, -0.92, 29.73], [-7.19, -3.58, 29.7], [-4.52, -2.24, 29.73], [-5.47, -0.79, 28.87], [-7.94, -2.25, 28.38], [-6.28, -2.09, 27.38], [-6.29, 0.6, 27.53], [-3.93, -0.79, 27.51], [-8.09, 0.59, 27.09], [-2.97, 0.64, 43.27], [-2.14, -0.92, 43.14], [-4.74, 0.7, 43.14], [-2.03, 2.14, 43.14], [-2.97, 3.53, 42.26], [-5.47, 2.09, 41.9], [-3.75, 2.19, 40.91], [-1.24, 0.54, 40.91], [-8.93, -0.81, 40.91], [-2.97, 0.64, 40.06], [-2.97, 3.53, 39.49], [-2.21, 1.96, 38.67], [-2.21, -0.67, 38.66], [-4.49, 0.64, 38.67], [-5.48, 2.09, 37.85], [-2.97, 0.64, 37.25], [-1.23, 0.77, 36.43], [-3.73, -0.93, 36.44], [-3.96, 2.09, 36.43], [-2.97, 3.53, 35.62], [-5.47, 2.09, 35.02], [-7.22, -3.83, 34.2], [-2.21, 2.22, 34.2], [-1.99, -0.8, 34.2], [-2.97, 0.64, 33.38], [-2.97, 3.53, 32.79], [-3.73, -0.67, 31.98], [-3.73, 1.95, 31.98], [-1.45, 0.64, 31.97], [-5.47, 2.09, 31.18], [-2.96, 0.65, 30.57], [-2.2, -0.91, 29.73], [-4.73, 0.76, 29.76], [-2.0, 2.09, 29.74], [-2.98, 3.51, 28.73], [-5.5, 2.11, 28.41], [-3.84, 2.18, 27.53], [-1.15, 0.58, 27.5], [-8.93, -0.91, 27.51], [-2.89, 0.69, 27.12]], "relaxed_positions_A": [[-2.51, -1.34, 7.13], [-7.14, 1.37, 7.62], [-3.46, 0.59, 7.76], [-5.98, 0.97, 7.17], [-2.8, 2.7, 7.71], [-2.48, 1.45, 7.73], [-7.89, 0.55, 8.23], [-1.29, 1.03, 7.65], [-4.88, -1.71, 7.49], [-5.26, -0.14, 9.09], [-9.86, 0.07, 9.16], [-7.52, -1.47, 10.68], [-1.87, -0.38, 10.5], [-8.8, -1.45, 10.6], [-4.36, 1.72, 10.45], [-5.0, 2.84, 10.44], [-6.85, -0.39, 10.77], [-3.79, -1.52, 10.37], [-6.9, -2.6, 10.67], [-2.5, 1.45, 11.96], [-7.51, 1.45, 11.96], [-5.01, 0.0, 13.35], [-3.15, 3.22, 13.35], [-3.72, 0.0, 13.35], [-8.16, -3.22, 13.35], [-10.01, 0.0, 13.35], [-5.65, -1.12, 13.35], [-8.72, 0.0, 13.35], [-5.65, 1.12, 13.35], [-5.01, 2.89, 14.75], [-7.51, -1.45, 14.75], [-7.51, 1.45, 16.15], [-1.86, 2.56, 16.15], [-6.3, -2.89, 16.15], [-1.86, 0.33, 16.15], [-2.5, 1.45, 16.15], [-4.36, -1.77, 16.15], [-3.79, 1.45, 16.15], [-6.86, 0.33, 16.15], [-10.01, 0.0, 17.55], [-5.01, 0.0, 17.55], [-5.01, 2.89, 18.95], [-8.16, -2.56, 18.95], [-3.72, 2.89, 18.95], [-8.16, -0.33, 18.95], [-7.51, -1.45, 18.95], [-5.65, 1.77, 18.95], [-6.22, -1.45, 18.95], [-3.15, -0.33, 18.95], [-2.55, 1.45, 20.33], [-7.47, 1.46, 20.4], [-4.96, 0.02, 21.9], [-6.89, -3.21, 21.72], [-6.25, -0.01, 21.91], [-9.26, -1.08, 21.57], [-9.97, -0.01, 21.58], [-4.33, 1.15, 21.97], [-1.22, -0.1, 21.45], [-4.28, -1.07, 21.83], [-7.69, -1.54, 23.14], [-2.28, -1.19, 23.22], [-2.45, 1.41, 24.47], [-7.69, 0.25, 25.08], [-1.39, 0.96, 23.95], [-5.71, -2.07, 24.26], [-7.32, 1.42, 24.57], [-3.18, 0.5, 25.15], [-6.08, 1.65, 24.51], [-2.85, 2.59, 24.35], [-5.34, -0.33, 25.7], [-7.98, 0.63, 43.23], [-7.15, -0.93, 43.1], [-7.25, -3.64, 43.1], [-4.54, -2.2, 43.1], [-5.48, -0.81, 42.22], [-7.98, -2.26, 41.87], [-6.26, -2.15, 40.87], [-6.25, 0.53, 40.87], [-3.93, -0.81, 40.87], [-7.98, 0.64, 40.02], [-5.48, -0.81, 39.45], [-4.72, -2.39, 38.63], [-7.22, -0.68, 38.63], [-7.0, -3.7, 38.63], [-7.98, -2.26, 37.81], [-7.98, 0.64, 37.22], [-6.24, 0.77, 36.4], [-8.74, -0.94, 36.4], [-6.46, -2.26, 36.4], [-5.48, -0.81, 35.58], [-7.98, -2.26, 34.98], [-4.72, 0.5, 34.16], [-4.72, -2.13, 34.16], [-7.0, -0.81, 34.17], [-7.98, 0.64, 33.34], [-5.48, -0.81, 32.75], [-8.74, -0.68, 31.94], [-6.25, -2.38, 31.94], [-6.47, 0.64, 31.94], [-7.99, -2.26, 31.12], [-7.99, 0.63, 30.54], [-7.19, -0.93, 29.7], [-7.2, -3.59, 29.67], [-4.53, -2.24, 29.7], [-5.48, -0.79, 28.82], [-7.94, -2.26, 28.35], [-6.28, -2.1, 27.35], [-6.3, 0.59, 27.51], [-3.93, -0.8, 27.48], [-8.1, 0.58, 27.05], [-2.98, 0.63, 43.23], [-2.14, -0.93, 43.1], [-4.75, 0.7, 43.1], [-2.04, 2.14, 43.1], [-2.97, 3.53, 42.22], [-5.48, 2.08, 41.87], [-3.75, 2.19, 40.87], [-1.24, 0.53, 40.87], [-8.94, -0.81, 40.87], [-2.97, 0.64, 40.02], [-2.97, 3.53, 39.45], [-2.22, 1.95, 38.63], [-2.21, -0.68, 38.63], [-4.49, 0.64, 38.63], [-5.48, 2.08, 37.81], [-2.98, 0.64, 37.22], [-1.23, 0.77, 36.4], [-3.74, -0.94, 36.4], [-3.96, 2.08, 36.4], [-2.98, 3.53, 35.58], [-5.48, 2.08, 34.98], [-7.22, -3.83, 34.16], [-2.21, 2.21, 34.16], [-1.99, -0.81, 34.17], [-2.98, 0.64, 33.34], [-2.98, 3.53, 32.75], [-3.73, -0.68, 31.94], [-3.73, 1.95, 31.95], [-1.45, 0.63, 31.94], [-5.47, 2.09, 31.14], [-2.97, 0.64, 30.53], [-2.21, -0.92, 29.7], [-4.74, 0.75, 29.73], [-2.01, 2.09, 29.71], [-2.98, 3.5, 28.7], [-5.5, 2.1, 28.38], [-3.84, 2.16, 27.51], [-1.15, 0.58, 27.48], [-8.94, -0.92, 27.48], [-2.89, 0.68, 27.09]], "largest_force_eV_per_A": 0.109}, "notes_on_the_results": {"warnings": ["CaCO₃'s bare levels, and so the dipole, are those of its partly filled plane, and may be far from a real surface's. So may the line-up, where the crystals hardly bond.", "Alone, the slab of CaCO₃ has rearranged, moving an atom of O by 1.9 Å. Its bare levels are that slab's, and the work is measured against it."]}, "run_times": ["structure search with the learned potential PET-MAD and D3 (150 atoms): 745 s on 16 vCPUs (Intel Xeon).", "r²SCAN+rVV10 potentials and edges of a bulk crystal in our DFT code, 2 runs (10 atoms): 5 to 12 s each on 16 vCPUs (AMD EPYC, Intel Xeon).", "HSE06 band edges of a bulk crystal in our DFT code, 2 runs (10 atoms): 6 to 7 s each on 16 vCPUs (AMD EPYC).", "r²SCAN+rVV10 relaxation of a slab in our DFT code, 5 runs (70 to 150 atoms): 34 to 318 s each on 16 vCPUs (AMD EPYC, Intel Xeon).", "r²SCAN+rVV10 single point of a slab in our DFT code, 5 runs (70 to 150 atoms): 22 to 345 s each on 16 vCPUs (AMD EPYC, Intel Xeon)."]}